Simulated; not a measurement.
{"formula": "Sr2Rh2Br", "space_group": "P6_3/mmc", "property": "plasma frequency and Fermi velocity", "method": {"name": "r²SCAN+rVV10", "program": "The DFT code and BoltzTraP2 26.3.1", "known_error": "In our tests on 28 metals, its plasma frequencies missed the measured ones by 13% in the median and were mostly too high, most of all in the magnets Fe and FeSn, at 1.7 and 2.6 times the measured."}, "notes": ["BoltzTraP2 interpolated the bands from 288 irreducible k-points. The sums over the Fermi surface are at 300 K, without spin–orbit coupling. The plasma frequency is Drude's, unscreened. All electrons are taken to have one mean free path λ, which isn't calculated. Correlations that make electrons heavier are left out.", "These are the figures of the magnetic order that is given, and can change much with that order.", "The remaining notes are on the crystal's structure and ground state.", "r²SCAN+rVV10 can give a metal moments that are too large, or that the real one lacks, and can choose the wrong order."], "caution": "The crystal's structure or ground state is in some doubt; see the notes after the results.", "structure": {"cell": {"a": 4.286, "c": 17.138}, "sites": [["Sr", "4e", 0, 0, 0.1178], ["Rh", "4f", "1/3", "2/3", 0.5017], ["Br", "2c", "1/3", "2/3", 0.25]], "relaxed_in": "r²SCAN+rVV10", "starting_structure": "a guess, made by putting other elements into another crystal's structure, and relaxing or resizing it with learned potentials"}, "values": {"plasma_frequency_eV": 2.17, "rms_fermi_velocity_1e5_m_per_s": 3.23, "resistivity_times_mean_free_path_1e-16_ohm_m2": 37.5, "lowest_plasma_frequency_eV": 0.36, "highest_plasma_frequency_eV": 2.65, "resistivity_times_mean_free_path_along_best_axis_1e-16_ohm_m2": 25.2, "resistivity_times_mean_free_path_along_worst_axis_1e-16_ohm_m2": null}, "ground_state": {"method": "r²SCAN+rVV10", "program": "dft", "energy_above_hull_meV_per_atom": 0, "magnetic_order": "antiferromagnetic", "kind_of_order_is_decided_in_this_method": false}, "notes_on_the_results": {"notes": ["The plasma frequency is 2.65 eV in the ab plane and 0.36 along c, with a root mean square of 2.17. On their own k-mesh, these sums have 0.47 states per eV and atom at the Fermi level.", "The resistivity times λ is 25.2 × 10⁻¹⁶ Ω m² in the ab plane and 1600 along c, with a harmonic mean of 37.5. A product of over 999 isn't given as a value, since it is only rough, and the k-mesh's noise can make it far too low.", "The remaining notes are on the crystal's structure and ground state.", "The magnetic order is undecided, since the lowest states are too close to rank with confidence.", "The ground state leaves out spin–orbit coupling, which is strong on Rh, and can change or remove the moments, and with them the order and any gap."]}, "run_times": {"this_property": ["r²SCAN+rVV10 single point with band energies, 5 runs (10 atoms, 432 k-points, spin-polarised): from 16 s (bands at 288 k-points) to 68 s (bands at 100 k-points) on 16 vCPUs, summing to 3.0 min.", "BoltzTraP2, band interpolation and Boltzmann transport, 3 runs (10 atoms): from 4 s (14 bands, 42 irreducible k-points) to 5 s (14 bands, 288 irreducible k-points) on 4 vCPUs (Intel Xeon), summing to 13 s.", "Together these used 49 vCPU-minutes."]}}